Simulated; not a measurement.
{"material": "amorphous Y₄₅Si₄₃Mg₁₂ oxide", "family": "silicate, aluminate and oxynitride glasses", "design": {"Al": 0, "Mg": 12, "Sr": 0, "La": 0, "Y": 45, "Sc": 0, "Ta": 0, "Ti": 0, "nitrogen": 0}, "nominal_atomic_percent": {"Y": 16.95, "Si": 16.2, "Mg": 4.52, "O": 62.34}, "method": "One small cell of this glass, which a learned potential quenched from the melt. r²SCAN in the DFT code relaxed the atoms without spin, in a cell whose volume the potential had set, and HSE06 was run on the result. A gap lies between a cell's highest filled and lowest empty levels at Γ, so tail and defect states count. The formation energy is from the elements' crystals and O₂ and N₂ molecules, with no correction. The quench is many orders of magnitude faster than any real melt's, and the glass has no hydrogen or pores, so a deposited film may be denser or lighter. This composition may crystallise or unmix when it is really melted.", "check_against_measurements": "None of these values has been checked against measurements.", "atoms_in_the_cell": {"Mg": 4, "O": 51, "Si": 13, "Y": 14}, "shows_crystalline_order": false, "formation_energy_ev_per_atom": -3.347, "r2scan_gap_ev": 4.105, "hse06_gap_ev": 5.132, "relaxation": {"converged": true, "steps": 5, "energy_change_ev": -0.102, "largest_force_left_ev_per_angstrom": 0.047}, "structure_from_the_learned_potential": {"cubic_cell_side_angstrom": 10.271, "positions_angstrom": {"Mg": [[7.323, 7.581, 6.225], [7.437, 3.889, 8.298], [1.636, 7.954, 3.854], [1.352, 10.175, 8.377]], "O": [[5.672, 9.969, 3.845], [9.018, 3.452, 7.095], [5.503, 7.771, 5.439], [6.207, 7.587, 10.27], [2.085, 6.106, 4.684], [8.326, 9.141, 5.439], [6.418, 2.177, 4.759], [4.068, 0.621, 1.578], [4.197, 9.949, 6.179], [4.61, 2.276, 6.677], [8.355, 8.027, 2.334], [5.41, 4.611, 8.875], [7.72, 5.337, 1.957], [0.614, 5.494, 7.973], [10.001, 0.792, 5.567], [2.273, 8.334, 8.42], [7.811, 6.269, 4.516], [0.711, 8.497, 5.494], [3.784, 6.134, 7.025], [6.992, 10.154, 0.123], [3.111, 1.434, 4.557], [1.483, 4.976, 0.893], [6.562, 8.657, 7.772], [0.806, 7.994, 2.107], [0.435, 1.554, 9.181], [9.842, 10.117, 3.12], [4.699, 3.994, 4.535], [5.99, 7.035, 2.732], [2.969, 3.906, 8.394], [1.671, 10.251, 0.3], [3.51, 8.395, 4.043], [0.755, 2.013, 1.636], [6.577, 4.194, 6.439], [6.578, 2.444, 9.732], [9.887, 7.112, 9.787], [9.853, 9.37, 7.689], [3.707, 5.789, 2.139], [2.208, 1.265, 7.109], [0.979, 3.671, 5.377], [8.848, 1.892, 0.613], [10.195, 5.104, 3.48], [8.874, 4.645, 9.628], [6.702, 1.473, 2.074], [3.949, 0.292, 9.248], [9.622, 9.756, 0.61], [9.065, 2.631, 3.651], [3.714, 6.277, 9.6], [3.937, 3.451, 1.11], [2.232, 3.855, 3.145], [3.693, 8.574, 0.635], [8.386, 6.527, 7.721]], "Si": [[7.589, 6.635, 2.953], [3.945, 5.217, 8.364], [9.789, 9.519, 6.056], [9.745, 8.926, 2.041], [7.282, 1.434, 0.536], [9.479, 5.89, 8.755], [3.26, 10.137, 0.422], [3.462, 1.164, 6.124], [4.746, 9.082, 4.867], [2.802, 4.493, 1.707], [0.147, 1.051, 0.443], [5.583, 3.22, 5.676], [1.306, 4.746, 4.208]], "Y": [[8.622, 4.177, 5.143], [4.427, 2.472, 9.277], [0.787, 3.108, 7.635], [8.144, 8.579, 9.169], [5.734, 9.078, 1.667], [7.928, 0.726, 4.108], [5.585, 5.716, 0.737], [4.656, 8.355, 8.595], [1.688, 7.021, 6.864], [0.838, 1.687, 3.86], [4.749, 2.056, 3.054], [4.441, 6.181, 4.326], [1.796, 7.197, 0.201], [9.593, 3.994, 1.518]]}}, "structure_relaxed_by_dft": {"cubic_cell_side_angstrom": 10.271, "positions_angstrom": {"Mg": [[7.339, 7.577, 6.207], [7.456, 3.866, 8.306], [1.625, 7.954, 3.855], [1.355, 10.159, 8.388]], "O": [[5.663, 9.963, 3.848], [9.011, 3.435, 7.1], [5.513, 7.766, 5.426], [6.206, 7.616, 10.253], [2.078, 6.097, 4.671], [8.339, 9.136, 5.45], [6.431, 2.173, 4.779], [4.033, 0.622, 1.607], [4.199, 9.942, 6.176], [4.6, 2.286, 6.672], [8.34, 8.042, 2.332], [5.42, 4.617, 8.874], [7.714, 5.355, 1.948], [0.615, 5.491, 7.976], [9.992, 0.807, 5.574], [2.265, 8.325, 8.434], [7.804, 6.281, 4.512], [0.723, 8.517, 5.497], [3.803, 6.146, 7.03], [6.995, 10.164, 0.079], [3.113, 1.426, 4.559], [1.486, 4.948, 0.872], [6.578, 8.641, 7.745], [0.787, 7.984, 2.109], [0.425, 1.538, 9.176], [9.843, 10.103, 3.134], [4.725, 3.99, 4.518], [5.984, 7.05, 2.722], [2.981, 3.921, 8.386], [1.662, 10.217, 0.294], [3.502, 8.385, 4.066], [0.774, 1.995, 1.625], [6.57, 4.189, 6.459], [6.576, 2.464, 9.76], [9.912, 7.099, 9.802], [9.866, 9.371, 7.683], [3.685, 5.794, 2.139], [2.217, 1.238, 7.116], [0.936, 3.695, 5.368], [8.847, 1.887, 0.609], [10.181, 5.123, 3.453], [8.884, 4.637, 9.618], [6.698, 1.425, 2.068], [3.952, 0.304, 9.281], [9.612, 9.755, 0.616], [9.073, 2.634, 3.625], [3.719, 6.27, 9.605], [3.933, 3.448, 1.121], [2.218, 3.846, 3.142], [3.716, 8.58, 0.642], [8.405, 6.547, 7.742]], "Si": [[7.581, 6.644, 2.951], [3.96, 5.224, 8.366], [9.794, 9.531, 6.061], [9.737, 8.928, 2.044], [7.286, 1.425, 0.531], [9.488, 5.896, 8.769], [3.253, 10.129, 0.432], [3.467, 1.157, 6.124], [4.747, 9.072, 4.87], [2.795, 4.487, 1.709], [0.142, 1.044, 0.44], [5.586, 3.224, 5.68], [1.285, 4.749, 4.189]], "Y": [[8.615, 4.168, 5.146], [4.418, 2.494, 9.285], [0.769, 3.106, 7.623], [8.158, 8.587, 9.132], [5.759, 9.114, 1.656], [7.944, 0.71, 4.139], [5.577, 5.754, 0.732], [4.682, 8.375, 8.593], [1.677, 7.029, 6.872], [0.818, 1.69, 3.852], [4.759, 2.04, 3.072], [4.424, 6.196, 4.335], [1.803, 7.201, 0.196], [9.581, 3.991, 1.517]]}}, "run_times": ["a learned potential's quench at 7 K/ps in LAMMPS, 4 melts to a run, 4 runs (401 atoms): 2,889 to 3,642 s each on 4 vCPUs (AMD EPYC, Intel Xeon).", "a learned potential's quench of 6 small cells in LAMMPS (82 atoms): 211 s on 4 vCPUs (AMD EPYC).", "r²SCAN relaxation, 6 runs (80 to 83 atoms): 26 to 67 s each on 16 vCPUs (AMD EPYC, Intel Xeon).", "r²SCAN single point, 6 runs (80 to 83 atoms): 6 to 21 s each on 16 vCPUs (AMD EPYC, Intel Xeon).", "HSE06 single point, 6 runs (80 to 83 atoms): 11 to 48 s each on 16 vCPUs (AMD EPYC, Intel Xeon)."]}